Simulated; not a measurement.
{"title": "Ordered monolayers of R–SH (R = 1H,1H,2H,2H-perfluorodecyl) on bare W(110)", "method": "Plane-wave PAW DFT in VASP 6.6.1, at 0 K with no vibrations. rev-vdW-DF2 relaxed the structures, and r²SCAN+rVV10, optB88-vdW and BEEF-vdW are single points on those. The three vdW-DFs use VASP's recommended PAW datasets at 500 eV, and r²SCAN+rVV10 harder ones at 600 eV. The single points have real-space projectors, a dipole correction and on a metal a finer mesh of k-points than the relaxations. Smearing is Gaussian, of 0.15 eV on a metal and otherwise 0.03, and energies are extrapolated to none. At each density, rigid molecules with extended chains were packed from random starts, the learned potential PET-MAD-S with D3 relaxed and varied the best of those, and DFT relaxed the lowest few. The free molecule is the lowest of up to four conformers, with its chain extended.", "known_errors": "This kind of calculation missed our marks against measured monolayers, each of which was compared at its measured density, or else at the one with the lowest energy per molecule. For 33 layers the change of work function was off by 0.5 to 0.6 eV (69 to 87%, by the functional), mostly too negative, which is about as poor as guessing one value. Only 8 of those were measured from a clean face, and there rev-vdW-DF2 was off by 0.4 eV (56%). The tilts of 22 were off by 23° (109%), mostly too large. The thicknesses of 13 were off by 18%, and the densities of 18 by 19%, both mostly too small. The energies are unchecked. A second, harder search of 55 random layers found a packing over 0.1 eV lower for 3 of them, by up to 0.3 eV (16%). It moved their changes of work function, which depend strongly on the packing, by about 0.14 eV (12%) on average, and by up to 1.6 eV. Finer k-points moved 16 layers' energies by at most 0.02 eV (0.3% on average). The layer is a perfect crystal with at most three molecules in its cell, on a flat face. So small a cell can space the heads unevenly, which overstates a layer's crowding. A real layer has disordered chains, domains and pinholes, and may rebuild the face, as thiolates do on Cu, Ag and Au by binding adatoms. The search started from the stated form of the head, with acidic protons free to move, so another form may be lower. No barrier to forming the layer, or to its falling apart, was calculated. The energies leave out the entropy that a gas loses on binding, and any solvent, so they don't by themselves say which density forms. ", "face": {"name": "bare W(110)", "made": "The slab was cut from the bulk crystal, with 4 atomic layers. The lowest 2 are held at the bulk's places. It keeps the lattice constants of r²SCAN+rVV10, and was relaxed again in each layer's own cell."}, "molecule": {"formula": "C₁₀H₅F₁₇S", "smiles": "SCCC(F)(F)C(F)(F)C(F)(F)C(F)(F)C(F)(F)C(F)(F)C(F)(F)C(F)(F)F", "R": "1H,1H,2H,2H-perfluorodecyl"}, "equation": "R–SH → RS* + ½ H₂", "notation": "* marks what is on the face, and a negative energy is downhill from the clean face and the gas. A tilt is from the face's normal, and the thickness runs from the clean face's highest atom to each molecule's highest, both other than H, and is averaged over the cell's molecules. The change of work function is that of the vacuum level over the face, against that under the slab.", "layers": [{"molecules_per_nm²": 3.54, "area_per_molecule_Å²": 28.3, "molecules_in_the_cell": 1, "k_points": "8×8", "energy_of_the_equation_per_molecule_eV": {"rev-vdW-DF2": -3.04, "r²SCAN+rVV10": -3.43, "optB88-vdW": -3.45, "BEEF-vdW": -2.9}, "energy_per_area_in_rev-vdW-DF2_eV_per_nm²": -10.8, "change_of_work_function_eV": {"rev-vdW-DF2": -0.07, "r²SCAN+rVV10": -0.17, "optB88-vdW": -0.01, "BEEF-vdW": 0.05}, "work_function_of_the_clean_slab_eV": {"rev-vdW-DF2": 5.07, "r²SCAN+rVV10": 5.02, "optB88-vdW": 5.06, "BEEF-vdW": 5.06}, "tilt_of_each_tail_degrees": [31], "thickness_Å": 14.5, "gauche_bonds_within_the_cell's_tails": 0, "each_molecule's_bonds_to_the_face_Å": ["S–W 2.42, S–W 2.48, S–W 2.50"], "packings_relaxed_with_the_potential": 56, "DFT's_other_packings_above_it_eV_per_molecule": [0.05, 0.05]}, {"molecules_per_nm²": 2.83, "area_per_molecule_Å²": 35.3, "molecules_in_the_cell": 1, "k_points": "6×8", "energy_of_the_equation_per_molecule_eV": {"rev-vdW-DF2": -3.07, "r²SCAN+rVV10": -3.37, "optB88-vdW": -3.41, "BEEF-vdW": -2.99}, "energy_per_area_in_rev-vdW-DF2_eV_per_nm²": -8.7, "change_of_work_function_eV": {"rev-vdW-DF2": -0.12, "r²SCAN+rVV10": -0.23, "optB88-vdW": -0.07, "BEEF-vdW": -0.02}, "work_function_of_the_clean_slab_eV": {"rev-vdW-DF2": 5.08, "r²SCAN+rVV10": 5.03, "optB88-vdW": 5.08, "BEEF-vdW": 5.07}, "tilt_of_each_tail_degrees": [45], "thickness_Å": 12.7, "gauche_bonds_within_the_cell's_tails": 0, "each_molecule's_bonds_to_the_face_Å": ["S–W 2.43, S–W 2.45, S–W 2.45"], "packings_relaxed_with_the_potential": 60, "DFT's_other_packings_above_it_eV_per_molecule": [0.01, 0.12]}, {"molecules_per_nm²": 2.36, "area_per_molecule_Å²": 42.4, "molecules_in_the_cell": 1, "k_points": "5×8", "energy_of_the_equation_per_molecule_eV": {"rev-vdW-DF2": -3.14, "r²SCAN+rVV10": -3.47, "optB88-vdW": -3.48, "BEEF-vdW": -3.03}, "energy_per_area_in_rev-vdW-DF2_eV_per_nm²": -7.4, "change_of_work_function_eV": {"rev-vdW-DF2": -0.25, "r²SCAN+rVV10": -0.36, "optB88-vdW": -0.21, "BEEF-vdW": -0.16}, "work_function_of_the_clean_slab_eV": {"rev-vdW-DF2": 5.07, "r²SCAN+rVV10": 5.01, "optB88-vdW": 5.06, "BEEF-vdW": 5.06}, "tilt_of_each_tail_degrees": [55], "thickness_Å": 11.0, "gauche_bonds_within_the_cell's_tails": 0, "each_molecule's_bonds_to_the_face_Å": ["S–W 2.45, S–W 2.46, S–W 2.49"], "packings_relaxed_with_the_potential": 80, "DFT's_other_packings_above_it_eV_per_molecule": [0.12, 0.12]}], "between_the_densities": {"molecules_per_nm²_with_the_lowest_energy_per_molecule": {"rev-vdW-DF2": 2.36, "r²SCAN+rVV10": 2.36, "optB88-vdW": 2.36, "BEEF-vdW": 2.36}, "one_density_is_within_0.05_eV_of_the_lowest_in_every_method": true, "energy_of_each_added_molecule_eV": {"from 2.36 to 2.83 per nm²": {"rev-vdW-DF2": -2.7, "r²SCAN+rVV10": -2.9, "optB88-vdW": -3.1, "BEEF-vdW": -2.8}, "from 2.83 to 3.54 per nm²": {"rev-vdW-DF2": -2.9, "r²SCAN+rVV10": -3.6, "optB88-vdW": -3.6, "BEEF-vdW": -2.6}}, "note": "An added molecule's energy is a small difference between two layers, which magnifies their errors several times."}, "structure_of_one_layer": {"molecules_per_nm²": 3.54, "cell_Å": [[-5.476, 0.0, 0.0], [-0.913, -5.162, 0.0], [0.0, 0.0, 42.0]], "atoms_Å": ["W -3.65 -1.29 1.00 held", "W -2.74 0.00 3.24 held", "W -2.74 -3.87 5.49", "W -1.78 -2.57 7.71", "W -0.91 -1.29 1.00 held", "W 0.00 0.00 3.24 held", "W -5.48 -3.87 5.50", "W -4.60 -2.58 7.70", "W -2.74 -3.87 1.00 held", "W -1.83 -2.58 3.24 held", "W -0.90 -1.28 5.47", "W 0.03 -0.04 7.66", "W -5.48 -3.87 1.00 held", "W -4.56 -2.58 3.24 held", "W -3.64 -1.30 5.49", "W -2.74 -0.02 7.69", "S -2.21 1.62 9.47", "C -2.61 2.36 11.15", "C -1.30 2.61 11.87", "C -1.53 3.38 13.16", "F -2.49 2.75 13.92", "F -2.00 4.66 12.88", "C -0.24 3.53 14.02", "F 0.64 4.30 13.29", "F 0.29 2.28 14.17", "C -0.42 4.18 15.44", "F -0.91 5.45 15.26", "F -1.32 3.44 16.13", "C 0.89 4.28 16.30", "F 1.80 5.04 15.62", "F 1.39 3.02 16.45", "C 0.68 4.90 17.73", "F 0.19 6.17 17.58", "F -0.23 4.14 18.40", "C 1.98 4.98 18.61", "F 2.49 3.73 18.75", "F 2.89 5.77 17.96", "C 1.76 5.58 20.04", "F 0.87 4.79 20.71", "F 1.27 6.84 19.93", "C 3.04 5.66 20.93", "F 3.98 6.45 20.36", "F 2.69 6.20 22.12", "F 3.56 4.43 21.15", "H -3.26 1.63 11.67", "H -3.17 3.29 10.94", "H -0.62 3.21 11.23", "H -0.80 1.66 12.12"]}, "run_times": ["rev-vdW-DF2 relaxation of a molecule in VASP, with the learned potential PET-MAD-S choosing the steps, 2 runs (33 atoms): 560 to 885 s each on 32 vCPUs (AMD EPYC).", "single points of a molecule in VASP, in rev-vdW-DF2, optB88-vdW, BEEF-vdW (33 atoms): 979 s on 32 vCPUs (AMD EPYC).", "single points of a molecule in VASP, in r²SCAN+rVV10 (33 atoms): 434 s on 32 vCPUs (AMD EPYC).", "rev-vdW-DF2 relaxation of a molecule in VASP, with the learned potential PET-MAD-S choosing the steps (2 atoms): 160 s on 8 vCPUs (AMD EPYC).", "single points of a molecule in VASP, in rev-vdW-DF2, optB88-vdW, BEEF-vdW (2 atoms): 206 s on 8 vCPUs (AMD EPYC).", "single points of a molecule in VASP, in r²SCAN+rVV10 (2 atoms): 183 s on 8 vCPUs (AMD EPYC).", "search over packings with the learned potential PET-MAD-S and D3, 3 runs (48 to 56 atoms): 203 to 439 s each on 16 vCPUs (AMD EPYC).", "rev-vdW-DF2 relaxation in VASP, with the learned potential PET-MAD-S choosing the steps, 11 runs (16 to 48 atoms): 1,106 to 7,308 s each on 16 vCPUs (AMD EPYC, Intel Xeon).", "single points in VASP, in rev-vdW-DF2, optB88-vdW, BEEF-vdW, 7 runs (16 to 48 atoms): 2,171 to 5,385 s each on 16 vCPUs (AMD EPYC).", "single points in VASP, in r²SCAN+rVV10, 6 runs (16 to 56 atoms): 3,080 to 6,917 s each on 32 vCPUs (AMD EPYC).", "single points in VASP, in rev-vdW-DF2, with spin (48 atoms): 1,493 s on 16 vCPUs (AMD EPYC).", "rev-vdW-DF2 relaxation in VASP, with the learned potential PET-MAD-S choosing the steps, 7 runs (52 to 56 atoms): 2,687 to 7,171 s each on 32 vCPUs (AMD EPYC, Intel Xeon).", "single points in VASP, in rev-vdW-DF2, optB88-vdW, BEEF-vdW, 3 runs (52 to 56 atoms): 2,529 to 4,288 s each on 32 vCPUs (AMD EPYC, Intel Xeon).", "single points in VASP, in rev-vdW-DF2, with spin, 2 runs (52 to 56 atoms): 1,211 to 1,287 s each on 32 vCPUs (AMD EPYC)."]}